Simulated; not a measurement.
{"property": "local vibrational modes of a defect", "host": "hafnon, HfSiO₄", "formula": "HfSiO4", "defect": "P on a site of Si paired with Si on a site of Hf", "symbol": "P_Si–Si_Hf", "charge": "-1", "space_group_of_the_host": "I4_1/amd", "series": ["Local modes of P on a site of Si paired with another defect, in hafnon, HfSiO₄", "Local modes of P_Si–Si_Hf in hafnon, HfSiO₄, by charge", "Local modes of P_Si–Si_Hf(-1) across hosts"], "method": "Every value is calculated by DFT, and not measured, in the plane-wave PAW program VASP 6.6.1, and is in the meta-GGA r²SCAN unless it's under another method's name. The cell has 96 sites, on the lattice of r²SCAN in our DFT code, with one mean-value k-point, a cutoff of 500 eV and the PAW files Hf_sv_GW, O_GW_new, P_GW and Si. Its charge has a uniform background, and its forces no correction for that. Each run began with a rough one in PBEsol, from neutral atoms, whose mismatch in charge can set off a BRMIX warning there. The form and spin that it starts from were the lowest at this charge in HSE06, in a search of many sites, shapes and spins in our DFT code, on an earlier build, in which this charge is stable for some Fermi levels. That leaves out states whose carrier spreads into the host's bands. Such a search misses a lower form in about 4% of cases. r²SCAN relaxed that start, and moved the light atom (P#1) by ±0.02 Å along three axes. The other force constants began as the perfect supercell's in r²SCAN, with guessed springs for new bonds. Those that a local mode needs were then calculated, by further moves along it, until at least 95% of it lay along calculated moves. That analysis is by our own code. To compare methods, the screened hybrid HSE06 and the GGAs PBEsol and RPBE were each set to relax the defect in that cell, and to move it there along the highest of those modes, up to three (only the highest of a degenerate set), allowing for a small change in their shape. All keep that one lattice. Each method's own would change its values. There is no dispersion term, spin–orbit coupling, temperature or zero-point expansion of the lattice.", "lab_check": "For modes of heavier atoms, r²SCAN passed a check against 45 measured lines in semiconductors, with none in an oxide. It found no mode for one. Its harmonic values of the rest were 2.0% off on average and 9% at worst, and its changes between defects in one host were 8% off, with the right sign in 269 of the 270 that were over 3%. HSE06 was about 2% off, and PBEsol and RPBE 3 to 4% too low. Over both H and heavier atoms, 45 isotope shifts were 4.6% off. Most of the measured lines were read in abstracts, reviews and tables, and no mode in a gap of the host's bands was among them.", "known_error": "In 95 defects in oxides, nitrides and other crystals with wide gaps, a cell of about twice this size changed local modes by 0.5% on average and 2.6% at most, but for one that relaxed otherwise. A 2×2×2 k-mesh changed those of about 120 defects by 0.2% on average and 3% at most. Harder PAW files at 950 eV changed 115 defects' modes by 0.5% on average and 7% at most. Moving every atom changed three defects' by at most 0.2%. A mode near a band's edge can count as local in one cell and not in another, and one can be missed if it's weakly localised, above all in a gap, or if it lies mostly on a displaced neighbour. Under 1,000 cm⁻¹ HSE06's values, which come from its forces, are now and then rough. ", "definitions": "A local mode here lies outside the perfect crystal's phonon bands (over 1% above their top, or in a gap and 2.5% clear of them), and has at least 30% of its kinetic energy on the light atoms and their neighbours. The defect's other atoms may have modes of their own, which are given apart, and only where they were calculated and lie over 2% above the bands. The point group is that of the atoms within about 3 Å of the defect, to 0.05 Å. Modes that it makes degenerate are given as one, at their mean, since the cell's shape and its k-points can split them, and can lower the point group too. Wavenumbers are harmonic unless they're called anharmonic, and are for each element's commonest isotope. Whether a mode shows in infrared absorption or Raman scattering isn't calculated. A light atom's force constants and own wavenumbers are with every other atom held, along its three principal axes, and aren't lines of a spectrum. Its quartiles are those of the wavenumbers among which its kinetic energy along that axis is shared once all atoms move. Inside the host's bands these are rough, since they rest mostly on the perfect crystal's force constants, and are no sharp lines. A small v is a vacancy.", "structure_in_r²SCAN": {"shape": "One P lies on a 4-fold site of Si, with 4 O at 1.50 to 1.56 Å. One Si lies 0.43 Å from an 8-fold site of Hf, with 3 O at 1.84 to 2.04 Å. Those two atoms are 4.05 Å apart.", "point_group": "C1", "atoms_Å": {"P#1": "0.000 0.000 0.000", "O#2": "0.009 1.089 1.032", "O#3": "-0.008 -1.252 0.891", "O#4": "-1.172 0.056 -1.019", "O#5": "1.172 0.037 -1.023", "Si#6": "0.244 3.707 1.620"}, "largest_force_left_eV/Å": 0.007}, "electrons_in_r²SCAN": {"net_spin_μB": 0, "least_gap_within_one_spin_at_the_k_point_eV": 2.21, "energies_of_other_net_spins_above_it_unrelaxed_eV": {"2 μB": 2.64}}, "top_of_the_host's_phonon_bands_in_r²SCAN": "1117 cm⁻¹, from the force constants of a perfect cell of 180 sites. Those lack the long-range field of the longest longitudinal optical waves, which may lie higher, or in a gap. Without that field a gap among the optical bands can also close, and a mode in it then isn't listed.", "local_modes": [{"r²SCAN_wavenumber_cm⁻¹": 1177, "degeneracy": 1, "lies": "5% above the host's phonon bands, but so near them that the longest longitudinal optical waves, which the cell lacks, may reach it", "motion": "It mainly stretches O#2–P#1.", "shares_of_its_kinetic_energy": {"O#2": 0.41, "P#1": 0.36, "O#4": 0.04, "O#5": 0.04}, "moves_for_a_longest_of_1": {"P#1": "-0.01 -0.30 -0.60", "O#2": "0.01 0.75 0.67", "O#3": "0.00 -0.17 0.12", "O#4": "0.24 0.00 0.20", "O#5": "-0.23 0.01 0.19"}, "changes_of_bonds_with_those_moves": {"P#1–O#2": 1.63, "P#1–O#3": 0.31, "P#1–O#4": -0.7, "P#1–O#5": -0.68}, "direction_of_P#1's_move": "27° from the c axis", "isotopes_in_r²SCAN": [{"change": "¹⁸O in place of ¹⁶O at O#2", "wavenumber_cm⁻¹": 1155, "shift_cm⁻¹": -22.4}], "by_method_cm⁻¹": {"r²SCAN": 1177, "HSE06": 1188, "PBEsol": 1144, "RPBE": 1149}, "methods'_range_as_%_of_their_mean": 3.8}], "light_atoms_in_r²SCAN": [{"atom": "P#1", "neighbours_Å": {"O#2": 1.501, "O#3": 1.537, "O#4": 1.554, "O#5": 1.556}, "principal_axes": [{"axis": "0.01 0.31 0.95", "force_constant_eV/Å²": 78.9, "own_wavenumber_cm⁻¹": 832, "quartiles_cm⁻¹": [360, 680, 1180]}, {"axis": "0.00 0.95 -0.31", "force_constant_eV/Å²": 60.1, "own_wavenumber_cm⁻¹": 726, "quartiles_cm⁻¹": [260, 570, 1040]}, {"axis": "1.00 -0.01 -0.01", "force_constant_eV/Å²": 51.5, "own_wavenumber_cm⁻¹": 673, "quartiles_cm⁻¹": [350, 540, 960]}]}], "bonds_by_method_Å": {"mean from P#1 to O#2, O#3, O#4 and O#5": {"r²SCAN": 1.537, "HSE06": 1.535, "PBEsol": 1.549, "RPBE": 1.549}}, "host_crystal": {"primitive_cell_Å": ["3.2906 3.2906 2.9854", "-3.2906 -3.2906 2.9854", "3.2906 -3.2906 -2.9854"], "supercell_matrices": {"96 sites": [[-2, 0, 0], [0, 0, -2], [-2, -2, -2]]}}, "run_times": ["r²SCAN relaxation, force constants and local modes, in VASP, in the small cell (96 atoms): 7,347 s on 16 vCPUs (Intel Xeon).", "HSE06 relaxation and displacements, in VASP, in the small cell (96 atoms): 2,358 s on 32 vCPUs (AMD EPYC).", "PBEsol relaxation and displacements, in VASP, in the small cell (96 atoms): 1,055 s on 16 vCPUs (AMD EPYC).", "RPBE relaxation and displacements, in VASP, in the small cell (96 atoms): 854 s on 16 vCPUs (Intel Xeon).", "r²SCAN single point at another spin, in VASP, in the small cell (96 atoms): 259 s on 16 vCPUs (AMD EPYC)."]}